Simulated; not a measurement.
{"property": "binding of a point defect to a dislocation", "host": "Rh", "host_structure": "fcc", "dislocation": "1/2⟨110⟩ 60° dislocation", "burgers_vector": "1/2⟨110⟩, 2.67 Å long", "line": "⟨110⟩", "glide_plane": "{111}", "defect": "W in place of Rh", "series": ["Substitutes for Rh, and its vacancy, at the 1/2⟨110⟩ 60° dislocation in Rh, by defect", "W in place of Rh at the dislocations of Rh, by dislocation", "Substitutional W at the 1/2⟨110⟩ 60° dislocation in fcc elements, by host"], "definition": "The defect's energy in the perfect crystal less that at its best place found at the core, each over the same cell without it, so that a positive value means attraction. The defect is defined by the atoms added and removed, and may take any shape.", "cell": "A periodic cell of 630 atoms, 8.0 Å long along the line, has two straight dislocations of opposite sign. Each lies 24 Å from the nearest other, and the cell was strained to cancel its mean normal stresses across the line, which leaves shear stresses of up to 1.8 GPa. Like dislocations repeat every 41 Å on a glide plane, which makes a split or spread core narrower than a lone one. One dislocation takes the defect.", "method": "Plane-wave PAW DFT in our DFT code, at 0 K, with no vibrations or spin–orbit coupling. Every run has a cutoff of 330 eV (the middle of its fade, and below the program's default for many elements), with our DFT code's larger frozen core for Rh, and Gaussian smearing of 0.25 eV. PBEsol relaxed the structures, at its own lattice. The values in r²SCAN and RPBE are single points on those, scaled to each one's own volume. Each supercell's energy follows our DFT code's search for lower electronic states, magnetic ones included. The reference is a perfect supercell of 243 atoms with the same length along the line. Forces are under 0.02 eV/Å, with the atoms over 11 Å across the line from the defect held, on a 1×1×2 k-mesh that is shifted by a quarter step. Half-shifted meshes of 2×3×8 and 3×3×8 in the two cells, run from the same moments with no new search, change PBEsol's binding by -0.01 eV, which is added to each method's value. They also decide between places within 0.08 eV.", "search": "At the core the learned potential PET-MAD made 42 relaxations, from unlike sites and from random leaps. DFT relaxed 6 structures: the lowest of those and some sites picked for their strain or bonding. The perfect crystal was searched likewise, with 1 in DFT.", "known_errors": "This kind of calculation narrowly missed its check against measurements. r²SCAN gave 9 of 13 bindings within a factor of 1.5 (median error 18%), while H in Al, N in Fe, O in Ta and Ag in Al were 36 to 70% too weak. Differences between like cases had 13 of 16 signs right, but a median error of 53%, where 50% was allowed. That covers only the hosts Al, Fe, Ni, Cu, Ag, Ta and W. In a test with embedded-atom potentials, this cell bound a vacancy 15% more strongly in Al and 26% more strongly in Cu than a cell over twice as wide. In 5 DFT repeats, a line at least half as long again changed the binding by 0.015 eV (3%) on average. In 11 random cases, a search twice as wide and from another seed changed none by over 0.03 eV (3%). On nine bindings in Al, Cu, Mo and W, eight of them in smaller cells, r²SCAN in VASP differed by 0.012 eV (2%) on average, and by at most 0.035 eV (9%). On 27 in Al, Nb and Ta it differed by 0.029 eV (4%) on average, and most for Fe, whose moments differed too: by 0.12 eV (14%) in Ta, and by 0.23 eV in Nb, where our DFT code found no binding. In 58 tests of r²SCAN, PBEsol and RPBE on small cells, these settings gave forces within 0.5% of those at 600 eV with the default cores.", "binding_energy_eV": {"PBEsol": 0.29, "r²SCAN": 0.3, "RPBE": 0.24}, "agreement": "All find attraction. They span 0.06 eV, or 22% of their mean size.", "by_place": {"about": "PBEsol's binding at each unlike place that it relaxed, on the relaxations' mesh, plus the finer meshes' change of the best place's binding. So the other rows can be 0.1 eV off.", "columns": ["x from the core's middle (Å)", "y", "the clean site's volume (% over the crystal's)", "nearest atoms", "binding (eV)"], "rows": [[-1.1, 3.4, 4.0, "12 Rh at 2.61–2.79 Å", 0.29], [3.8, 3.5, 3.1, "12 Rh at 2.61–2.82 Å", 0.25], [-2.6, 1.3, 7.3, "12 Rh at 2.58–2.90 Å", 0.14], [3.1, -11.9, -0.2, "12 Rh at 2.64–2.67 Å", 0.0, "between the dislocations"], [-4.4, -3.1, -3.2, "12 Rh at 2.59–2.70 Å", -0.07], [6.0, -0.8, -0.8, "11 Rh at 2.52–2.70 Å", -0.17]]}, "structures_in_PBEsol": {"about": "Of the main states. Atoms are given in Å from the guest, with z along the line, and at the core y normal to {111}. The crystal's nearest neighbours are 2.67 Å apart. A Löwdin charge depends on its basis, and suits only a comparison of the two places.", "clean_core": {"atoms_unlike_the_crystal's_by_common_neighbour_analysis_in_2.67_ang_of_line": {"hcp": 7, "other": 3}}, "at_the_core": {"ang_from_the_core's_middle": 3.6, "side": "away from the extra half-plane (stretched)", "clean_site's_Voronoi_volume_percent_over_the_crystal's": 4.0, "nearest_atoms": "12 Rh at 2.61–2.79 Å", "ang_off_its_site": 0.04, "host_atoms_that_moved_over_0.3_bonds": 0, "Lowdin_charge_e": 0.31, "moment_added_to_the_cell_muB": 0.0, "atoms": ["W 0.00 0.00 0.00", "Rh 0.94 -2.10 1.24", "Rh -1.58 -2.09 -0.12", "Rh 0.01 0.04 -2.63", "Rh 0.00 0.02 2.63", "Rh -0.80 2.20 -1.26", "Rh 1.58 2.19 0.10", "Rh 0.93 -2.10 -1.44", "Rh -0.80 2.20 1.39", "Rh -2.40 0.05 1.30", "Rh 2.42 0.06 -1.27", "Rh -2.41 0.06 -1.36", "Rh 2.43 0.06 1.38", "Rh -1.57 -2.11 2.56", "Rh 1.60 2.21 -2.58", "Rh -1.55 -2.10 -2.80", "Rh 1.60 2.20 2.78", "Rh -3.20 2.25 0.04", "Rh 3.36 -2.08 -0.06"]}, "in_the_perfect_crystal": {"nearest_atoms": "12 Rh at 2.64–2.66 Å", "ang_off_its_site": 0.0, "host_atoms_that_moved_over_0.3_bonds": 0, "Lowdin_charge_e": 0.29, "moment_added_to_the_cell_muB": 0.0, "atoms": ["W 0.00 0.00 0.00", "Rh 0.00 0.00 -2.64", "Rh 0.00 0.00 2.64", "Rh -1.54 -2.17 0.00", "Rh 1.54 2.17 0.00", "Rh 0.77 -2.18 1.33", "Rh 0.77 -2.18 -1.33", "Rh -2.31 0.00 -1.33", "Rh -2.31 0.00 1.33", "Rh -0.77 2.18 1.33", "Rh 2.31 0.00 -1.33", "Rh 2.31 0.00 1.33", "Rh -0.77 2.18 -1.33", "Rh -1.54 -2.18 -2.68", "Rh 1.54 2.18 2.68", "Rh -1.54 -2.18 2.68", "Rh 1.54 2.18 -2.68", "Rh 3.09 -2.19 0.00", "Rh -3.09 2.19 0.00"]}}, "run_times": ["PBEsol relaxation of the host alone in the dipole's cell, with a search for lower electronic states, in our DFT code (630 atoms): 153 s on one H200.", "a search of a defect's sites and shapes, with the learned potential PET-MAD, 2 runs (243 to 630 atoms): 105 to 193 s each on 16 vCPUs (AMD EPYC).", "PBEsol relaxation of the defect in the dipole's cell, with a search for lower electronic states, in our DFT code, 6 runs (630 atoms): 139 to 148 s each on one H200.", "PBEsol single point of the host alone in the dipole's cell, on a finer mesh, in our DFT code (630 atoms): 138 s on one H200.", "PBEsol single point of the defect in the dipole's cell, on a finer mesh, in our DFT code, 2 runs (630 atoms): 129 to 136 s each on one H200.", "r²SCAN single point of the defect in the dipole's cell, with a search for lower electronic states, in our DFT code (630 atoms): 247 s on one H200.", "r²SCAN single point of the host alone in the dipole's cell, with a search for lower electronic states, in our DFT code (630 atoms): 235 s on one H200.", "RPBE single point of the defect in the dipole's cell, with a search for lower electronic states, in our DFT code (630 atoms): 146 s on one H200.", "RPBE single point of the host alone in the dipole's cell, with a search for lower electronic states, in our DFT code (630 atoms): 135 s on one H200.", "PBEsol relaxation of the host alone in the perfect supercell, with a search for lower electronic states, in our DFT code (243 atoms): 627 s on 16 vCPUs (AMD EPYC).", "PBEsol relaxation of the defect in the perfect supercell, with a search for lower electronic states, in our DFT code (243 atoms): 627 s on 16 vCPUs (AMD EPYC).", "PBEsol single point of the host alone in the perfect supercell, on a finer mesh, in our DFT code (243 atoms): 26 s on one H100.", "PBEsol single point of the defect in the perfect supercell, on a finer mesh, in our DFT code (243 atoms): 25 s on one H200.", "r²SCAN single point of the defect in the perfect supercell, with a search for lower electronic states, in our DFT code (243 atoms): 941 s on 16 vCPUs (AMD EPYC).", "r²SCAN single point of the host alone in the perfect supercell, with a search for lower electronic states, in our DFT code (243 atoms): 1,103 s on 16 vCPUs (AMD EPYC).", "RPBE single point of the defect in the perfect supercell, with a search for lower electronic states, in our DFT code (243 atoms): 577 s on 16 vCPUs (AMD EPYC).", "RPBE single point of the host alone in the perfect supercell, with a search for lower electronic states, in our DFT code (243 atoms): 514 s on 16 vCPUs (AMD EPYC)."]}